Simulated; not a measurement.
{"formula": "LuOsO4", "space_group": "P-1", "property": "magnetic ground state among collinear orders", "method": {"name": "r²SCAN", "program": "dft", "known_error": "On insulators without a U in our tests, it told rightly whether a magnet has a net moment or is an antiferromagnet in 124 of 135, missed measured ordered moments by 0.4 μB on average, and gave an order to 9 of 22 that really have none. Its competing phases and elements may have used any of our builds. Put on one zero, their energies agreed within 0.13 meV per atom in nine of ten, but about one magnetic run in fifty ended in another state."}, "notes": ["The moments are spins alone, and a site's is that within a sphere whose radius is about 0.4 of its atom's shortest bond. That holds only a third to three quarters of a 4d or 5d ion's spin.", "A label such as Os1 counts that element's sites, in the structure's order.", "The values with spin–orbit coupling rest on a further run, with no atom moved and the spins started along c. All the others leave it out.", "With spin–orbit coupling a gap in r²SCAN is usually too narrow, so it needn't be nearer the real one than the gap without.", "The magnetic orders were compared without spin–orbit coupling, which is strong on Os, and can change which is lowest."], "caution": "Some of these results are doubtful; see the notes after them.", "values": {"magnetic_order": "antiferromagnetic", "kind_of_order_is_decided_in_this_method": true, "net_moment_μB_per_formula_unit": 0.0, "site_moments_μB": {"Os1": [1.1, -1.1], "Os2": [1.11, -1.11], "O1": [0.09, -0.09], "O2": [0.06, -0.06], "O3": [0.04, -0.04], "O7": [0.14, -0.14], "O8": [0.05, -0.05]}, "with_spin_orbit": {"sizes_of_spin_moments_μB": {"Os": 1.06}}, "without_it_on_the_same_k_points": {"sizes_of_spin_moments_μB": {"Os": 1.11}}, "list_of_orders": [{"order": "the ground state's order (spins opposed in all of the Os1–Os2 pairs at 3.60 Å, all at 3.63 Å, all at 3.70 Å and none at 5.62 Å)", "energy_meV_per_magnetic_atom": -1.0}, {"order": "spins opposed in all of the Os1–Os2 pairs at 3.60 Å, all at 3.63 Å, all at 3.70 Å and all at 5.62 Å", "energy_meV_per_magnetic_atom": 0}, {"order": "spins opposed in all of the Os1–Os2 pairs at 3.60 Å, all at 3.63 Å, none at 3.70 Å and all at 5.62 Å", "energy_meV_per_magnetic_atom": 46}, {"order": "spins opposed in all of the Os1–Os2 pairs at 3.60 Å, all at 3.63 Å, none at 3.70 Å and none at 5.62 Å", "energy_meV_per_magnetic_atom": 46}]}, "structure": {"cell": {"a": 5.252, "b": 7.31, "c": 7.479, "alpha": 81.03, "beta": 86.83, "gamma": 89.25}, "sites": [["Lu", "2i", 0.2006, 0.3922, 0.332], ["Lu", "2i", 0.2618, 0.8857, 0.3747], ["Os", "2i", 0.2415, 0.2989, 0.8344], ["Os", "2i", 0.284, 0.8035, 0.8349], ["O", "2i", 0.0162, 0.8856, 0.6698], ["O", "2i", 0.0479, 0.3251, 0.6096], ["O", "2i", 0.0805, 0.8043, 0.0537], ["O", "2i", 0.1435, 0.5579, 0.8278], ["O", "2i", 0.3924, 0.0562, 0.8227], ["O", "2i", 0.3967, 0.3009, 0.0647], ["O", "2i", 0.4528, 0.6224, 0.3022], ["O", "2i", 0.4963, 0.1796, 0.3951]], "relaxed_in": "r²SCAN", "starting_structure": "a guess, made by putting other elements into another crystal's structure, and relaxing or resizing it with learned potentials"}, "ground_state": {"method": "r²SCAN", "program": "dft", "energy_above_hull_meV_per_atom": 0}, "notes_on_the_results": {"notes": ["By their coarse meshes of k-points, the list's energies can be several meV off.", "Spins are opposed in all of the Os1–Os2 pairs at 3.60 Å and in all at 3.63 Å. The pairs that O bridges at over 140° are Os–O–Os at 3.70 Å (142°), all opposed.", "This is the lowest state found from 35 collinear starts. The list's distances and energies, per Os, are from rougher runs with fewer k-points, on the structure relaxed from parallel spins. With the full k-points, and relaxed only where that promised a gain, this state lies 1.0 meV per Os below the state that parallel spins led to. Relaxing this order promised next to no gain, so its structure is the one to which the parallel start relaxed. Some spins of a parallel start turned over by themselves, so there is no relaxed parallel state to compare with. The list leaves out further states, from +58 up.", "The ground state's band edges weren't searched for again with spin–orbit coupling, so its gap with that may be too wide.", "Without a U, the gap in r²SCAN of a compound with moments on an open d shell can be several times too narrow."]}}